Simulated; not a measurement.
{"formula": "YAgAl4Ge2", "space_group": "R-3m", "property": "plasma frequency and Fermi velocity", "method": {"name": "r²SCAN", "program": "The DFT code and BoltzTraP2 26.3.1", "known_error": "In our tests on 28 metals, its plasma frequencies missed the measured ones by 13% in the median and were mostly too high, most of all in the magnets Fe and FeSn, at 1.7 and 2.6 times the measured."}, "notes": ["BoltzTraP2 interpolated the bands from 438 irreducible k-points. The sums over the Fermi surface are at 300 K, without spin–orbit coupling. The plasma frequency is Drude's, unscreened. All electrons are taken to have one mean free path λ, which isn't calculated. Correlations that make electrons heavier are left out."], "structure": {"cell": {"a": 4.21, "c": 31.04}, "sites": [["Y", "3a", 0, 0, 0], ["Ag", "3b", 0, 0, 0.5], ["Al", "6c", 0, 0, 0.1928], ["Al", "6c", 0, 0, 0.4166], ["Ge", "6c", 0, 0, 0.2776]], "relaxed_in": "r²SCAN", "starting_structure": "a guess, made by putting other elements into another crystal's structure, and relaxing or resizing it with learned potentials"}, "values": {"plasma_frequency_eV": 3.99, "rms_fermi_velocity_1e5_m_per_s": 8.23, "resistivity_times_mean_free_path_1e-16_ohm_m2": 26.1, "lowest_plasma_frequency_eV": 2.0, "highest_plasma_frequency_eV": 4.68, "resistivity_times_mean_free_path_along_best_axis_1e-16_ohm_m2": 18.9, "resistivity_times_mean_free_path_along_worst_axis_1e-16_ohm_m2": 111}, "ground_state": {"method": "r²SCAN", "program": "dft", "energy_above_hull_meV_per_atom": 0, "magnetic_order": "none"}, "notes_on_the_results": {"notes": ["The plasma frequency is 4.68 eV in the ab plane and 2.00 along c, with a root mean square of 3.99. On their own k-mesh, these sums have 0.18 states per eV and atom at the Fermi level.", "The resistivity times λ is 18.9 × 10⁻¹⁶ Ω m² in the ab plane and 111 along c, with a harmonic mean of 26.1."]}, "run_times": {"this_property": ["r²SCAN single point with band energies (8 atoms, 392 k-points, bands at 66 k-points): 10 s on 4 vCPUs (AMD EPYC).", "r²SCAN single point with band energies, 4 runs (8 atoms, 392 k-points): from 8 s (bands at 169 k-points) to 10 s (bands at 320 k-points) on 16 vCPUs (AMD EPYC), summing to 34 s.", "BoltzTraP2, band interpolation and Boltzmann transport, 3 runs (8 atoms, 4 bands): from 9 s (66 irreducible k-points) to 11 s (438 irreducible k-points) on 4 vCPUs (Intel Xeon), summing to 30 s.", "Together these used 12 vCPU-minutes."]}}